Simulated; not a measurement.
{"series": "Adsorption of compounds of Zr on a free monolayer of MoS₂", "what_changes": "the ligands", "about": "These values are gathered from the members' own records, and the series may have further members that aren't given here. A pair of members is compared in the methods that have both. The methods disagree on it if two put it in opposite orders, each by more than any stated margin, and it's otherwise too close to tell if one is within that margin. Signs are counted likewise. A percentage is null where the mean size is within the margin. Agreement between methods doesn't show that they're right.", "quantities": [{"quantity": "adsorption energy, in eV", "methods_and_checks": ["Plane-wave PAW DFT, with one adsorbate in a periodic slab's cell. A learned potential proposed the poses, r²SCAN+rVV10 relaxed the best, and the other functionals took its lowest structure, which they relaxed again on metals and left as it was elsewhere, so another form may be lower in them. Each value is for the lowest structure found in which the adsorbate stays whole, counted from the clean slab and the free adsorbate, and is negative for binding. A member that reacted in every start, or in effect in its lowest structure, is missing. Reactions weren't searched for and no barrier was calculated, so a member with no remark on a lower product may be only metastable too. Members can also differ in their cell, as each one's coverage shows, and unlike surfaces in their slab's thickness and in how fully they're ended."], "members": [{"member": "ZrCl4", "note": "0.7 per nm²; no bond to the surface; its class is unchecked against measurements", "r²SCAN+rVV10": -0.44, "rev-vdW-DF2": -0.42, "RPBE-D3": -0.49, "HSE06-D3": -0.77, "ωB97M-V": -0.55}, {"member": "Zr(NMe2)4", "note": "0.7 per nm²; Zr partly bonded to the surface's S at 3.35 Å; its class is unchecked against measurements", "r²SCAN+rVV10": -0.84, "rev-vdW-DF2": -0.77, "RPBE-D3": -0.85, "HSE06-D3": -1.18, "ωB97M-V": -0.94}, {"member": "ZrCp(NMe2)3", "note": "0.7 per nm²; no bond to the surface; its class is unchecked against measurements", "r²SCAN+rVV10": -0.76, "rev-vdW-DF2": -0.73, "RPBE-D3": -0.85, "HSE06-D3": -1.08, "ωB97M-V": -0.92}, {"member": "Zr(NEtMe)4", "note": "0.7 per nm²; no bond to the surface; its class is unchecked against measurements. ", "r²SCAN+rVV10": -0.9, "rev-vdW-DF2": -0.86, "RPBE-D3": -1.02, "HSE06-D3": -1.32, "ωB97M-V": -1.1}], "agreement": {"margin": 0.05, "all methods": {"on_each_member's_sign": {"agree": 4, "disagree": 0}, "on_each_pair's_order": {"agree": 5, "disagree": 0, "too_close_to_tell": 1}}, "rev-vdW-DF2 against r²SCAN+rVV10": {"on_each_member's_sign": {"agree": 4, "disagree": 0}, "on_each_pair's_order": {"agree": 5, "disagree": 0, "too_close_to_tell": 1}, "mean_difference": 0.04, "mean_absolute_difference_as_percent_of_the_mean_size": 5.4, "mean_absolute_difference_in_changes_between_members_as_percent_of_their_mean_size": 11.0}, "RPBE-D3 against r²SCAN+rVV10": {"on_each_member's_sign": {"agree": 4, "disagree": 0}, "on_each_pair's_order": {"agree": 5, "disagree": 0, "too_close_to_tell": 1}, "mean_difference": -0.0675, "mean_absolute_difference_as_percent_of_the_mean_size": 9.2, "mean_absolute_difference_in_changes_between_members_as_percent_of_their_mean_size": 25.3}, "HSE06-D3 against r²SCAN+rVV10": {"on_each_member's_sign": {"agree": 4, "disagree": 0}, "on_each_pair's_order": {"agree": 6, "disagree": 0}, "mean_difference": -0.353, "mean_absolute_difference_as_percent_of_the_mean_size": 48.0, "mean_absolute_difference_in_changes_between_members_as_percent_of_their_mean_size": 21.2}, "ωB97M-V against r²SCAN+rVV10": {"on_each_member's_sign": {"agree": 4, "disagree": 0}, "on_each_pair's_order": {"agree": 5, "disagree": 0, "too_close_to_tell": 1}, "mean_difference": -0.143, "mean_absolute_difference_as_percent_of_the_mean_size": 19.4, "mean_absolute_difference_in_changes_between_members_as_percent_of_their_mean_size": 24.0}}}]}